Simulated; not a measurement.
{"series": "Diffusion of In in place of Ni, with one Ni vacancy, along grain boundaries of NiAl (CsCl type)", "what_changes": "the boundary", "about": "These values are gathered from the members' own records, and the series may have further members that aren't given here. A pair of members is compared in the methods that have both. The methods disagree on it if two put it in opposite orders, each by more than any stated margin, and it's otherwise too close to tell if one is within that margin. Signs are counted likewise. A percentage is null where the mean size is within the margin. Agreement between methods doesn't show that they're right.", "quantities": [{"quantity": "migration barrier in the easiest direction, in eV", "methods_and_checks": ["r²SCAN forms and saddles in the DFT code, from a learned potential's search, with the other methods as single points on those structures, scaled to their own lattices. They're at 0 K, with one defect in a small periodic cell. Each migration barrier counts from the lowest state in its own cell, so a boundary that binds the mover can have a higher one than the crystal and still carry more. A migration barrier leaves out the cost of forming the defect. Antisites weren't sought beside a guest, while one of the host's own defects stands for any small group that was found with that atom less or more. Too few measurements could be compared to pass or fail our migration barriers in conducting compounds. The mean error of r²SCAN was 1.56 eV for 3 loosely measured activation energies of guests in films of TiN (205% of their size, with all of ours too high). Such measurements disagree widely, and a film may have open gaps between its grains."], "members": [{"member": "Σ3 (112)[1-10] symmetric tilt boundary", "note": "For In in place of Ni, with one Ni vacancy, at the boundary: its route along [1-10] passes a form with an atom on another element's site, and such routes weren't sought systematically.", "r²SCAN": 2.62, "PBEsol": 2.54, "RPBE": 2.28}, {"member": "Σ3 (111)[1-10] symmetric tilt boundary", "note": "At the boundary a lone Ni vacancy's lowest route passes through antisites in r²SCAN. Those weren't sought systematically beside the guest, so the guest's barrier may be too high, and its values don't compare with that vacancy's.", "r²SCAN": 3.0, "PBEsol": 3.04, "RPBE": 2.73}, {"member": "Σ5 (310)[001] symmetric tilt boundary", "note": "At the boundary a lone Ni vacancy's lowest route passes through antisites in r²SCAN. Those weren't sought systematically beside the guest, so the guest's barrier may be too high, and its values don't compare with that vacancy's.", "r²SCAN": 2.18, "PBEsol": 2.11, "RPBE": 1.93}], "agreement": {"margin": 0.05, "all methods": {"on_each_member's_sign": {"agree": 3, "disagree": 0}, "on_each_pair's_order": {"agree": 3, "disagree": 0}}, "PBEsol against r²SCAN": {"on_each_member's_sign": {"agree": 3, "disagree": 0}, "on_each_pair's_order": {"agree": 3, "disagree": 0}, "mean_difference": -0.0367, "mean_absolute_difference_as_percent_of_the_mean_size": 2.4, "mean_absolute_difference_in_changes_between_members_as_percent_of_their_mean_size": 14.6}, "RPBE against r²SCAN": {"on_each_member's_sign": {"agree": 3, "disagree": 0}, "on_each_pair's_order": {"agree": 3, "disagree": 0}, "mean_difference": -0.287, "mean_absolute_difference_as_percent_of_the_mean_size": 11.0, "mean_absolute_difference_in_changes_between_members_as_percent_of_their_mean_size": 11.0}}}, {"quantity": "segregation energy of the lowest state, in eV (negative where it's bound)"}, {"quantity": "migration barrier in the easiest direction less the perfect crystal's, in eV", "methods_and_checks": ["r²SCAN forms and saddles in the DFT code, from a learned potential's search, with the other methods as single points on those structures, scaled to their own lattices. They're at 0 K, with one defect in a small periodic cell. Each migration barrier counts from the lowest state in its own cell, so a boundary that binds the mover can have a higher one than the crystal and still carry more. A migration barrier leaves out the cost of forming the defect. Antisites weren't sought beside a guest, while one of the host's own defects stands for any small group that was found with that atom less or more. Too few measurements could be compared to pass or fail our migration barriers in conducting compounds. The mean error of r²SCAN was 1.56 eV for 3 loosely measured activation energies of guests in films of TiN (205% of their size, with all of ours too high). Such measurements disagree widely, and a film may have open gaps between its grains."]}, {"quantity": "activation energy of that mover's dilute flux in the easiest direction less the perfect crystal's, in eV (with the segregation energy counted)", "methods_and_checks": ["r²SCAN forms and saddles in the DFT code, from a learned potential's search, with the other methods as single points on those structures, scaled to their own lattices. They're at 0 K, with one defect in a small periodic cell. Each migration barrier counts from the lowest state in its own cell, so a boundary that binds the mover can have a higher one than the crystal and still carry more. A migration barrier leaves out the cost of forming the defect. Antisites weren't sought beside a guest, while one of the host's own defects stands for any small group that was found with that atom less or more. Too few measurements could be compared to pass or fail our migration barriers in conducting compounds. The mean error of r²SCAN was 1.56 eV for 3 loosely measured activation energies of guests in films of TiN (205% of their size, with all of ours too high). Such measurements disagree widely, and a film may have open gaps between its grains. "]}]}